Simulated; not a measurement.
{"formula": "Bi3InMo2O12", "space_group": "C2/c", "property": "Bader charges", "method": {"name": "r²SCAN, with Bader's analysis of the density", "program": "our DFT code", "known_error": "In our tests on over 100 crystals, our DFT code's and VASP's mean charges of an element differed by 0.01 e in the median, and by about 0.3 e at most, in perchlorates, where our DFT code's match a calculation with all the electrons."}, "notes": ["Sites are numbered by element in the order of the structure's list, and are given only where an element's atoms differ by 0.05 e or more.", "A Bader charge is not an oxidation state: in a salt it's usually smaller, and in an alloy it also counts how the atoms share the space.", "Our own script averages the atoms' charges, and gives any maximum of the density on a bond between two like atoms of a non-metal or metalloid to those atoms.", "The values leave out spin–orbit coupling.", "The remaining notes are on the crystal's structure and ground state.", "With spin–orbit coupling a gap in r²SCAN is usually too narrow, so it needn't be nearer the real one than the gap without."], "caution": "The crystal's structure or ground state is in some doubt; see the notes after the results.", "structure": {"cell": {"a": 17.058, "b": 11.62, "c": 5.37, "beta": 104.87}, "sites": [["Bi", "4e", 0, 0.1601, 0.25], ["Bi", "8f", 0.1563, 0.3822, 0.4352], ["In", "4e", 0, 0.5937, 0.25], ["Mo", "8f", 0.1683, 0.1276, 0.9274], ["O", "8f", 0.0516, 0.2921, 0.5255], ["O", "8f", 0.0854, 0.477, 0.0869], ["O", "8f", 0.0957, 0.0428, 0.7197], ["O", "8f", 0.1159, 0.2146, 0.118], ["O", "8f", 0.2163, 0.2126, 0.7381], ["O", "8f", 0.2466, 0.045, 0.1326]], "relaxed_in": "r²SCAN", "starting_structure": "a guess, made by putting other elements into another crystal's structure, and relaxing or resizing it with learned potentials"}, "values": {"mean_charges_e": {"Bi": 2.06, "In": 1.98, "Mo": 2.73, "O": -1.13}, "charges_of_unlike_sites_e": {"O1": -1.25, "O2": -1.26, "O3": -1.01, "O4": -1.14, "O5": -1.06, "O6": -1.08}, "mean_basin_volumes_Å3": {"Bi": 17.8, "In": 12.4, "Mo": 10.1, "O": 14.3}}, "ground_state": {"method": "r²SCAN", "program": "our DFT code", "energy_above_hull_meV_per_atom": 0, "magnetic_order": "none"}, "notes_on_the_results": {"notes": ["The remaining notes are on the crystal's structure and ground state.", "The ground state's band edges weren't searched for again with spin–orbit coupling, so its gap with that may be too wide.", "Without spin–orbit coupling, a wide gap in r²SCAN of an oxide of Bi is typically within about 10% of the measured edge of absorption."]}, "run_times": {"this_property": ["Our DFT code, r²SCAN single point with Bader charges (36 atoms, 105 k-points): 29 s on 16 vCPUs (AMD EPYC)."]}}